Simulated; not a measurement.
{"material": "P6₄22 TaSi₂(0001) on R-3 ZnSnF₆(01-12)", "family": "metals on semiconductors and insulators", "design": {"substrate": "ZnSnF6", "film": "TaSi2", "fit": 1}, "method": "One abrupt interface between two stoichiometric slabs in vacuum, at 0 K, with the film strained to the substrate. Each crystal was relaxed beforehand in r²SCAN+rVV10 in VASP. The learned potential PET-MAD ranked its faces and endings, and with D3 chose the arrangement, and but for a ferromagnet set the film's thinning and inner displacements and each slab's far face, which DFT holds as they are. r²SCAN+rVV10 in our DFT code (PAW, 480 eV, dipole correction) relaxed up to 6 Å on each side of the interface, and the same atoms of each slab alone, for up to three pairs of endings. The values are those of the pair with the highest work of separation less what its two cuts cost in the potential. Band edges are those of the unstrained bulk crystals in HSE06, plus any spin–orbit shift from r²SCAN in VASP, lined up by the atoms' potentials in each slab's middle, and followed to the interface along any field there.", "check_against_measurements": {"summary": "The barriers were compared with published measurements on 249 pairs, whatever face was measured and with a pair's two barriers related by its measured gap, and were 0.45 eV off for electrons and 0.53 for holes (root mean square), with the largest misses on wide gaps. Their differences between two substrates under one metal beat predicting none, though for electrons only narrowly without the gaps of over 5 eV, but those between two metals on one substrate didn't: they were 0.44 eV off against 0.38, though 70% of those measured at 0.2 eV or more had the right sign. The works were compared with those of 62 pairs, mostly from liquid drops on ceramics or glass and then raised by 28% (the median by which the solid metals' calculated surface energies exceed their liquids' measured surface tensions), and were 0.76 J/m² too high on average, most of all on nitrides, SiC and diamond, and their differences were worse than predicting none (1.04 against 0.54 J/m²). The dipole is unchecked. Where two metals' barriers were calculated to differ by 0.65 eV or more, the measured difference was typically a third of that, so a ranking of metals is the calculation's, and may not hold in real contacts. The 25 electron barriers that were calculated at 0.6 eV or less, with 1.5 eV or more for holes, were 0.5 eV too low on average. About a fifth of the library was added after this comparison: most of its magnets, ordered alloys and semimetals, every crystal of over 24 atoms, and those with Pr, Nd or a noble gas. Eleven electron barriers with those metals, seven of them Cr's, were then 0.77 eV off, or 0.43 without Cr on BN, which was 2.2 eV too low. Three more were stopped unfinished.", "properties": {"electron barrier": {"bar": "missed, with an error in a change of substrate of 0.63 eV, against a bar of 0.40 and 1.31 for predicting no change", "least_change_taken_as_resolved": "0.65 eV"}, "hole barrier": {"bar": "missed, with an error in a change of substrate of 0.80 eV, against a bar of 0.40 and 1.71 for predicting no change", "least_change_taken_as_resolved": "0.8 eV"}}, "failed": {"a barrier's change between two metals on one substrate": "an error of 0.44 eV, against a bar of 0.40 and 0.38 for predicting no change", "work of separation": "an error in a change of 1.04 J/m², against a bar of 0.45 and 0.54 for predicting no change"}}, "warnings": ["Nothing tests whether the two crystals would react, or whether this interface could be grown. Other faces, endings or oxygen contents can give very different values."], "caution": "Some of these results are doubtful; see the notes after them.", "substrate": {"formula": "ZnSnF6", "space_group": "R-3", "lattice_lengths_A": [5.0, 5.0, 13.991], "face": "(01-12)", "cells_in_the_ending": 1, "outer_planes_before_relaxing": "F, F₂ at 1.3 Å, ZnSn at 1.8 Å, F₂ at 2.4 Å", "hse06_gap_eV": 6.33, "spin_orbit_coupling_included": true, "bare_ionisation_energy_eV": 11.96, "bare_electron_affinity_eV": 5.64}, "film": {"formula": "TaSi2", "space_group": "P6_422", "lattice_lengths_A": [4.767, 4.767, 6.553], "face": "(0001)", "cells_in_the_ending": 1, "outer_planes_before_relaxing": "TaSi₂, TaSi₂ at 2.2 Å", "bare_work_function_eV": 4.38}, "fit": "4 cells of TaSi₂(0001) on 3 of ZnSnF₆(01-12), with [11-20] along [2-1-10], in 82.3 Å² and 192 atoms; the film is strained by +4.9% and −0.4% in the plane and −0.7% along its normal", "values": {"electron_barrier_eV": 0.5, "hole_barrier_eV": 5.83, "work_of_separation_J_per_m2": 1.19, "shortest_distance_across_A": 1.78, "interface_dipole_eV": -1.76}, "standard_errors": {}, "definitions": {"electron_barrier_eV": "The substrate's conduction edge less the Fermi level.", "hole_barrier_eV": "The Fermi level less the substrate's valence edge.", "work_of_separation_J_per_m2": "The energy to part the interface into two relaxed slabs, with the film still strained.", "shortest_distance_across_A": "The shortest distance between an atom of the substrate and one of the film.", "interface_dipole_eV": "How far joining raises the film's levels against the substrate's, from where a common vacuum level puts them."}, "search": ["the learned potential PET-MAD, with D3's dispersion, relaxed 32 placings, and has a work of separation of 1.41 J/m² for this one", "ZnSnF₆ ends, before relaxing and in one cell of its face, in F, F₂ at 1.3 Å, ZnSn at 1.8 Å, F₂ at 2.4 Å", "TaSi₂ ends, before relaxing and in one cell of its face, in TaSi₂, TaSi₂ at 2.2 Å"], "other_endings": [], "bonding": "shortest distance across 1.78 Å (Si–F, the film's atom first); contacts within 1.17 times their covalent radii and 0.7 Å of both atoms' shortest: Si–F 1.2 per nm² at 1.78 Å, Ta–F 3.6 per nm² at 1.96–2.13 Å", "structure": {"cell_A": [[5.0, 0.0, 0.0], [0.0, 16.454, 0.0], [0.0, 0.0, 44.8]], "symbols": "F F F Zn Sn F F F F F F Zn Sn F F F F F F Zn Sn F F F F F F Zn Sn F F F F F F Zn Sn F F F F F F Zn Sn F F F F F F Zn Sn F F F F F F Zn Sn F F F F F F Zn Sn F F F F F F Zn Sn F F F F F F Zn Sn F F F F F F Zn Sn F F F F F F Zn Sn F F F F F F Zn Sn F F F F F F Zn Sn F F F Ta Si Si Ta Si Si Ta Si Si Ta Si Si Ta Si Si Ta Si Si Ta Si Si Ta Si Si Ta Si Si Ta Si Si Ta Si Si Ta Si Si Ta Si Si Ta Si Si Ta Si Si Ta Si Si Ta Si Si Ta Si Si Ta Si Si Ta Si Si Ta Si Si Ta Si Si Ta Si Si Ta Si Si", "substrate_atoms": 120, "positions_from_the_learned_potential_A": [[3.21, 4.76, 6.92], [1.49, 2.9, 8.17], [0.85, 0.16, 8.22], [0.01, 1.8, 8.86], [2.48, 4.57, 8.66], [4.04, 3.46, 9.24], [3.37, 0.79, 9.25], [1.83, 4.37, 10.53], [0.79, 1.62, 10.67], [4.13, 5.19, 11.91], [3.41, 2.42, 11.91], [2.5, 4.13, 12.46], [5.0, 1.39, 12.46], [1.61, 0.37, 13.01], [0.87, 3.08, 13.01], [4.26, 1.16, 14.29], [3.24, 3.89, 14.32], [1.63, 1.98, 15.6], [0.89, 4.69, 15.6], [5.0, 0.93, 16.15], [2.5, 3.67, 16.15], [4.11, 2.65, 16.69], [3.37, 5.36, 16.69], [1.76, 3.44, 17.97], [0.74, 0.69, 18.01], [4.13, 4.26, 19.28], [3.39, 1.48, 19.29], [2.5, 3.2, 19.87], [0.0, 0.47, 19.8], [1.57, 4.94, 20.42], [0.86, 2.14, 20.39], [4.25, 0.14, 21.62], [3.14, 3.08, 21.8], [1.75, 0.92, 22.77], [0.63, 3.7, 22.84], [0.14, 0.02, 23.38], [2.38, 2.66, 23.67], [4.21, 1.46, 24.21], [4.24, 4.48, 25.08], [1.36, 16.39, 25.17], [3.21, 10.24, 6.92], [1.49, 8.38, 8.17], [0.85, 5.64, 8.22], [0.01, 7.29, 8.86], [2.48, 10.06, 8.66], [4.04, 8.94, 9.24], [3.37, 6.27, 9.25], [1.83, 9.86, 10.53], [0.79, 7.1, 10.67], [4.13, 10.68, 11.91], [3.41, 7.91, 11.91], [2.5, 9.62, 12.46], [5.0, 6.87, 12.46], [1.61, 5.86, 13.01], [0.87, 8.57, 13.01], [4.26, 6.65, 14.29], [3.24, 9.38, 14.32], [1.63, 7.46, 15.6], [0.89, 10.17, 15.6], [5.0, 6.41, 16.15], [2.5, 9.15, 16.15], [4.11, 8.14, 16.69], [3.37, 10.85, 16.69], [1.76, 8.93, 17.97], [0.74, 6.17, 18.01], [4.13, 9.74, 19.28], [3.39, 6.97, 19.29], [2.48, 8.68, 19.75], [5.0, 5.94, 19.79], [1.57, 10.38, 20.41], [0.91, 7.6, 20.44], [4.14, 5.85, 21.61], [3.32, 8.48, 21.62], [1.57, 6.42, 23.06], [0.93, 9.27, 22.91], [4.86, 5.32, 23.34], [2.5, 8.13, 23.34], [4.02, 7.05, 24.04], [3.45, 9.76, 24.05], [1.6, 8.17, 25.12], [3.21, 15.73, 6.92], [1.49, 13.87, 8.17], [0.85, 11.13, 8.22], [0.01, 12.77, 8.86], [2.48, 15.54, 8.66], [4.04, 14.43, 9.24], [3.37, 11.76, 9.25], [1.83, 15.34, 10.53], [0.79, 12.59, 10.67], [4.13, 16.16, 11.91], [3.41, 13.39, 11.91], [2.5, 15.1, 12.46], [5.0, 12.36, 12.46], [1.61, 11.34, 13.01], [0.87, 14.05, 13.01], [4.26, 12.13, 14.29], [3.24, 14.86, 14.32], [1.63, 12.95, 15.6], [0.89, 15.66, 15.6], [5.0, 11.9, 16.15], [2.5, 14.64, 16.15], [4.11, 13.62, 16.69], [3.37, 16.33, 16.69], [1.76, 14.41, 17.97], [0.74, 11.66, 18.01], [4.13, 15.23, 19.28], [3.39, 12.45, 19.29], [2.5, 14.19, 19.78], [0.0, 11.43, 19.8], [1.59, 15.84, 20.38], [0.93, 13.06, 20.45], [4.27, 11.24, 21.69], [3.34, 13.73, 21.73], [1.6, 11.94, 23.31], [0.98, 14.66, 22.89], [4.94, 10.9, 23.48], [2.56, 13.68, 23.5], [3.92, 12.48, 24.6], [3.66, 15.17, 24.14], [1.44, 13.77, 25.25], [1.61, 4.2, 37.77], [4.05, 5.52, 37.88], [4.18, 2.86, 37.88], [2.85, 2.15, 35.7], [2.86, 4.94, 35.7], [0.36, 3.47, 35.71], [4.11, 4.2, 33.57], [1.67, 5.59, 33.55], [1.54, 2.81, 33.56], [1.6, 4.2, 31.37], [4.04, 5.6, 31.4], [4.17, 2.8, 31.39], [2.84, 2.15, 29.25], [2.88, 4.92, 29.25], [0.36, 3.47, 29.22], [4.13, 4.24, 27.08], [1.71, 5.53, 27.14], [1.56, 2.9, 27.03], [4.11, 8.31, 37.77], [1.55, 9.63, 37.88], [1.68, 6.97, 37.88], [0.35, 6.26, 35.7], [0.36, 9.05, 35.7], [2.86, 7.58, 35.71], [1.61, 8.32, 33.57], [4.17, 9.71, 33.55], [4.04, 6.92, 33.56], [4.11, 8.31, 31.39], [1.54, 9.72, 31.4], [1.67, 6.92, 31.41], [0.37, 6.26, 29.28], [0.35, 9.06, 29.27], [2.86, 7.57, 29.28], [1.62, 8.32, 27.18], [4.19, 9.63, 27.1], [4.04, 7.03, 27.16], [1.61, 12.42, 37.77], [4.05, 13.74, 37.88], [4.18, 11.09, 37.88], [2.85, 10.37, 35.7], [2.86, 13.16, 35.7], [0.36, 11.69, 35.71], [4.11, 12.43, 33.57], [1.67, 13.82, 33.55], [1.54, 11.03, 33.56], [1.61, 12.42, 31.37], [4.05, 13.84, 31.37], [4.17, 11.04, 31.39], [2.85, 10.36, 29.25], [2.88, 13.15, 29.26], [0.36, 11.69, 29.23], [4.07, 12.37, 27.16], [1.76, 13.66, 27.01], [1.53, 11.1, 27.06], [4.11, 0.08, 37.77], [1.55, 1.4, 37.88], [1.68, 15.2, 37.88], [0.35, 14.49, 35.7], [0.36, 0.82, 35.7], [2.86, 15.81, 35.71], [1.61, 0.09, 33.57], [4.17, 1.48, 33.55], [4.04, 15.15, 33.56], [4.1, 0.09, 31.37], [1.53, 1.48, 31.39], [1.65, 15.13, 31.38], [0.37, 14.48, 29.16], [0.33, 0.84, 29.23], [2.84, 15.81, 29.24], [1.59, 0.15, 27.11], [4.14, 1.44, 27.07], [3.91, 15.22, 27.1]], "relaxed_positions_A": [[3.21, 4.76, 6.92], [1.49, 2.9, 8.17], [0.85, 0.16, 8.22], [0.01, 1.8, 8.86], [2.48, 4.57, 8.66], [4.04, 3.46, 9.24], [3.37, 0.79, 9.25], [1.83, 4.37, 10.53], [0.79, 1.62, 10.67], [4.13, 5.19, 11.91], [3.41, 2.42, 11.91], [2.5, 4.13, 12.46], [5.0, 1.39, 12.46], [1.61, 0.37, 13.01], [0.87, 3.08, 13.01], [4.26, 1.16, 14.29], [3.24, 3.89, 14.32], [1.63, 1.98, 15.6], [0.89, 4.69, 15.6], [5.0, 0.93, 16.15], [2.5, 3.67, 16.15], [4.11, 2.65, 16.69], [3.37, 5.36, 16.69], [1.76, 3.44, 17.97], [0.74, 0.69, 18.01], [4.13, 4.26, 19.28], [3.39, 1.48, 19.29], [2.49, 3.19, 19.86], [-0.0, 0.47, 19.82], [1.59, 4.96, 20.37], [0.85, 2.15, 20.34], [4.28, 0.15, 21.63], [3.2, 3.02, 21.67], [1.73, 1.09, 22.89], [0.6, 3.71, 22.78], [0.15, 0.08, 23.45], [2.5, 2.85, 23.6], [4.17, 1.55, 24.16], [4.58, 4.61, 25.22], [1.26, 16.37, 25.24], [3.21, 10.24, 6.92], [1.49, 8.38, 8.17], [0.85, 5.64, 8.22], [0.01, 7.29, 8.86], [2.48, 10.06, 8.66], [4.04, 8.94, 9.24], [3.37, 6.27, 9.25], [1.83, 9.86, 10.53], [0.79, 7.1, 10.67], [4.13, 10.68, 11.91], [3.41, 7.91, 11.91], [2.5, 9.62, 12.46], [5.0, 6.87, 12.46], [1.61, 5.86, 13.01], [0.87, 8.57, 13.01], [4.26, 6.65, 14.29], [3.24, 9.38, 14.32], [1.63, 7.46, 15.6], [0.89, 10.17, 15.6], [5.0, 6.41, 16.15], [2.5, 9.15, 16.15], [4.11, 8.14, 16.69], [3.37, 10.85, 16.69], [1.76, 8.93, 17.97], [0.74, 6.17, 18.01], [4.13, 9.74, 19.28], [3.39, 6.97, 19.29], [2.49, 8.68, 19.79], [4.99, 5.93, 19.81], [1.58, 10.39, 20.38], [0.87, 7.62, 20.39], [4.15, 5.82, 21.61], [3.26, 8.45, 21.65], [1.56, 6.45, 23.0], [0.92, 9.29, 22.96], [4.91, 5.34, 23.38], [2.48, 8.14, 23.41], [3.98, 7.01, 24.06], [3.46, 9.75, 24.08], [1.54, 8.02, 25.17], [3.21, 15.73, 6.92], [1.49, 13.87, 8.17], [0.85, 11.13, 8.22], [0.01, 12.77, 8.86], [2.48, 15.54, 8.66], [4.04, 14.43, 9.24], [3.37, 11.76, 9.25], [1.83, 15.34, 10.53], [0.79, 12.59, 10.67], [4.13, 16.16, 11.91], [3.41, 13.39, 11.91], [2.5, 15.1, 12.46], [5.0, 12.36, 12.46], [1.61, 11.34, 13.01], [0.87, 14.05, 13.01], [4.26, 12.13, 14.29], [3.24, 14.86, 14.32], [1.63, 12.95, 15.6], [0.89, 15.66, 15.6], [5.0, 11.9, 16.15], [2.5, 14.64, 16.15], [4.11, 13.62, 16.69], [3.37, 16.33, 16.69], [1.76, 14.41, 17.97], [0.74, 11.66, 18.01], [4.13, 15.23, 19.28], [3.39, 12.45, 19.29], [2.51, 14.19, 19.84], [-0.0, 11.43, 19.82], [1.6, 15.88, 20.35], [0.91, 13.08, 20.41], [4.26, 11.22, 21.66], [3.29, 13.8, 21.72], [1.58, 11.99, 23.29], [1.02, 14.75, 22.94], [4.93, 10.95, 23.5], [2.59, 13.72, 23.56], [3.98, 12.49, 24.51], [3.67, 15.25, 24.17], [1.44, 13.76, 25.35], [1.64, 4.2, 37.91], [4.07, 5.52, 38.03], [4.2, 2.86, 38.03], [2.88, 2.15, 35.85], [2.88, 4.94, 35.85], [0.38, 3.47, 35.85], [4.13, 4.2, 33.72], [1.7, 5.59, 33.7], [1.56, 2.81, 33.7], [1.65, 4.2, 31.51], [4.08, 5.62, 31.54], [4.25, 2.81, 31.54], [2.9, 2.14, 29.46], [3.0, 4.91, 29.39], [0.42, 3.44, 29.34], [4.28, 4.23, 27.18], [1.92, 5.44, 27.27], [1.9, 2.86, 27.12], [4.14, 8.31, 37.91], [1.57, 9.63, 38.03], [1.7, 6.97, 38.03], [0.38, 6.26, 35.85], [0.38, 9.05, 35.85], [2.88, 7.58, 35.85], [1.63, 8.31, 33.72], [4.2, 9.71, 33.7], [4.06, 6.92, 33.7], [4.12, 8.31, 31.53], [1.53, 9.7, 31.53], [1.71, 6.9, 31.54], [0.42, 6.24, 29.35], [0.34, 9.06, 29.36], [2.85, 7.56, 29.4], [1.6, 8.28, 27.29], [4.01, 9.7, 27.12], [4.04, 7.21, 27.28], [1.64, 12.42, 37.91], [4.07, 13.74, 38.03], [4.2, 11.09, 38.03], [2.88, 10.37, 35.85], [2.88, 13.16, 35.85], [0.38, 11.69, 35.85], [4.13, 12.43, 33.72], [1.7, 13.82, 33.7], [1.56, 11.03, 33.7], [1.63, 12.42, 31.5], [4.07, 13.84, 31.49], [4.21, 11.04, 31.53], [2.86, 10.36, 29.41], [2.89, 13.18, 29.35], [0.36, 11.64, 29.34], [4.08, 12.35, 27.29], [1.66, 13.35, 27.08], [1.61, 10.94, 27.1], [4.14, 0.08, 37.91], [1.57, 1.4, 38.03], [1.7, 15.2, 38.03], [0.38, 14.49, 35.85], [0.38, 0.82, 35.85], [2.88, 15.81, 35.85], [1.63, 0.09, 33.72], [4.2, 1.48, 33.7], [4.06, 15.15, 33.7], [4.11, 0.09, 31.49], [1.53, 1.48, 31.54], [1.67, 15.13, 31.51], [0.37, 14.48, 29.24], [0.39, 0.86, 29.33], [2.79, 15.83, 29.36], [1.64, 0.25, 27.14], [4.04, 1.51, 27.17], [3.81, 15.21, 27.23]], "largest_force_eV_per_A": 0.064}, "notes_on_the_results": {"known_limit": "An outer plane is only partly filled on ZnSnF₆(01-12) (which keeps F of a plane of F₂). Such a face's bare levels may be far from a real surface's, and so may the line-up where the crystals hardly bond. The crystals have begun to react or mix, which the values include, where atoms have lost at least half of their shortest bonds to their own crystal and are bonded to the other: 2 F of ZnSnF₆ (from Sn to Ta). Against measurements of liquid metals on crystals with a gap, this method's works of separation did worse than predicting no change. They are those of ideal, clean faces, and can be many times the measured ones, above all on diamond, SiC and nitrides. Our DFT code often warns that a k-mesh, which is shifted off Γ, lacks the crystal's symmetry. For 107 bulk crystals with that warning, the HSE06 gaps were within 0.1 eV of VASP's. Its effect on the slabs is untested.", "warnings": ["The interface has rearranged, moving an atom of F in ZnSnF₆ by 2.6 Å. The work includes that, and another search could end elsewhere."]}, "run_times": ["structure search with the learned potential PET-MAD and D3 (192 atoms): 427 s on 16 vCPUs (AMD EPYC).", "r²SCAN+rVV10 potentials and edges of a bulk crystal in our DFT code (8 atoms): 4 s on 16 vCPUs (AMD EPYC).", "HSE06 band edges of a bulk crystal in our DFT code (8 atoms): 13 s on 16 vCPUs (AMD EPYC).", "r²SCAN+rVV10 relaxation of a slab in our DFT code, 3 runs (72 to 192 atoms): 70 to 870 s each on 16 vCPUs (AMD EPYC).", "r²SCAN+rVV10 single point of a slab in our DFT code, 3 runs (72 to 192 atoms): 40 to 274 s each on 16 vCPUs (AMD EPYC)."]}